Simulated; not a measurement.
{"material": "Fd-3m LaRh₂(100) on P6₃mc ZnO(11-20)", "family": "metals on semiconductors and insulators", "design": {"substrate": "ZnO", "film": "LaRh2", "fit": 1}, "method": "One abrupt interface between two stoichiometric slabs in vacuum, at 0 K, with the film strained to the substrate. Indices are on the axes of each space group's standard setting. Each crystal was relaxed beforehand in r²SCAN+rVV10 in VASP. The learned potential PET-MAD ranked its faces and endings, and with D3 chose the arrangement, and but for magnetic metals and some other magnets set the film's thinning and inner displacements and each slab's far face, which DFT holds as they are. r²SCAN+rVV10 in our DFT code (PAW, 480 eV, dipole correction) relaxed up to 6 Å on each side of the interface, and the same atoms of each slab alone, for up to three pairs of endings. The values are those of the pair with the highest work of separation less the cost of its two cuts, which is the potential's less what the bare slabs gain in DFT. Band edges are those of the unstrained bulk crystals in HSE06, plus any spin–orbit shift from r²SCAN in VASP, lined up by the atoms' potentials in each slab's middle, and followed to the interface along any field there.", "check_against_measurements": {"summary": "The barriers were compared with published measurements on 249 pairs, whatever face was measured and with a pair's two barriers related by its measured gap, and were 0.45 eV off for electrons and 0.53 for holes (root mean square), with the largest misses on wide gaps. Their differences between two substrates under one metal beat predicting none, though for electrons only narrowly without the gaps of over 5 eV, but those between two metals on one substrate didn't: they were 0.44 eV off against 0.38, though 70% of those measured at 0.2 eV or more had the right sign. The works were compared with those of 62 pairs, mostly from liquid drops on ceramics or glass and then raised by 28% (the median by which the solid metals' calculated surface energies exceed their liquids' measured surface tensions), and were 0.76 J/m² too high on average, most of all on nitrides, SiC and diamond, and their differences were worse than predicting none (1.04 against 0.54 J/m²). The dipole is unchecked. Where two metals' barriers were calculated to differ by 0.65 eV or more, the measured difference was typically a third of that, so a ranking of metals is the calculation's, and may not hold in real contacts. The 25 electron barriers that were calculated at 0.6 eV or less, with 1.5 eV or more for holes, were 0.5 eV too low on average. About a fifth of the library was added after this comparison: most of its magnets, ordered alloys and semimetals, every crystal of over 24 atoms, and those with Pr, Nd or a noble gas. Eleven electron barriers with those metals, seven of them Cr's, were then 0.77 eV off, or 0.43 without Cr on BN, which was 2.2 eV too low. Three more were stopped unfinished.", "properties": {"electron barrier": {"bar": "missed, with an error in a change of substrate of 0.63 eV, against a bar of 0.40 and 1.31 for predicting no change", "least_change_taken_as_resolved": "0.65 eV"}, "hole barrier": {"bar": "missed, with an error in a change of substrate of 0.80 eV, against a bar of 0.40 and 1.71 for predicting no change", "least_change_taken_as_resolved": "0.8 eV"}}, "failed": {"a barrier's change between two metals on one substrate": "an error of 0.44 eV, against a bar of 0.40 and 0.38 for predicting no change", "work of separation": "an error in a change of 1.04 J/m², against a bar of 0.45 and 0.54 for predicting no change"}}, "known_limit": "Against measurements of liquid metals on crystals with a gap, this method's works of separation did worse than predicting no change. They are those of ideal, clean faces, and can be many times the measured ones, above all on diamond, SiC and nitrides.", "warnings": ["Nothing tests how far the two crystals would react in time, or whether this interface could be grown. Other faces, endings or oxygen contents can give very different values."], "caution": "Some of these results are doubtful; see the notes after them.", "substrate": {"formula": "ZnO", "space_group": "P6_3mc", "lattice_lengths_A": [3.232, 3.232, 5.202], "face": "(11-20)", "cells_in_the_ending": 1, "outer_planes_before_relaxing": "Zn₂O₂, Zn₂O₂ at 1.6 Å", "on_the_relaxed_bare_face": "each element's outermost atom lies at a depth of 0.0 Å for O and 0.2 Å for Zn", "hse06_gap_eV": 2.52, "r2scan_rvv10_gap_without_spin_orbit_coupling_eV": 1.19, "spin_orbit_coupling_included": true, "bare_ionisation_energy_eV": 7.14, "bare_electron_affinity_eV": 4.62}, "film": {"formula": "LaRh2", "space_group": "Fd-3m", "lattice_lengths_A": [7.628, 7.628, 7.628], "face": "(100)", "cells_in_the_ending": 1, "outer_planes_before_relaxing": "La, Rh₂ at 1.0 Å, La at 1.9 Å, Rh₂ at 2.9 Å", "on_the_relaxed_bare_face": "each element's outermost atom lies at a depth of 0.0 Å for La and 1.1 Å for Rh", "note": "The lattice lengths are the unstrained crystal's, and the bare levels the strained film's.", "bare_work_function_eV": 2.55}, "fit": "1 cell of LaRh₂(100) on 1 of ZnO(11-20), with [01-1] along [0001], in 29.1 Å² and 77 atoms; the film is strained by +3.8% and −3.6% in the plane and +0.2% along its normal", "values": {"electron_barrier_eV": -0.11, "hole_barrier_eV": 2.63, "work_of_separation_J_per_m2": 2.08, "shortest_distance_across_A": 2.31, "interface_dipole_eV": -1.97}, "standard_errors": {"electron_barrier_eV": 0.2, "hole_barrier_eV": 0.2, "interface_dipole_eV": 0.2}, "definitions": {"electron_barrier_eV": "The substrate's conduction edge less the Fermi level.", "hole_barrier_eV": "The Fermi level less the substrate's valence edge.", "work_of_separation_J_per_m2": "The energy to part the interface into two relaxed slabs, with the film still strained.", "shortest_distance_across_A": "The shortest distance between an atom of the substrate and one of the film.", "interface_dipole_eV": "How far joining raises the film's levels against the substrate's, from where a common vacuum level puts them.", "standard_errors": "Rough allowances for tied endings, a field in a slab, charge in r²SCAN's bands or a semimetal's gap on the k-mesh. They aren't statistical, and leave out the method's own error."}, "search": ["the learned potential PET-MAD, with D3's dispersion, relaxed 30 placings of 3 pairs of endings, and has a work of separation of 2.15 J/m² for this one", "ZnO ends, before relaxing and in one cell of its face, in Zn₂O₂, Zn₂O₂ at 1.6 Å", "LaRh₂ ends, before relaxing and in one cell of its face, in La, Rh₂ at 1.0 Å, La at 1.9 Å, Rh₂ at 2.9 Å"], "other_endings": ["in the same DFT with LaRh₂ ending in Rh₂, La at 1.0 Å, Rh₂ at 1.9 Å, La at 2.9 Å, which ranks 0.09 J/m² behind: electron barrier 0.26 eV, hole barrier 2.26 eV, dipole −0.86 eV and work of separation 2.07 J/m², with a bare work function of 4.03 eV for LaRh₂ and Rh–O nearest across (its joined cell's furthest atom, of Rh, moved 0.42 Å; less sure, for charge in r²SCAN's own bands)", "in the same DFT with LaRh₂ ending in Rh, La at 1.0 Å, Rh₂ at 1.9 Å, La at 2.9 Å (the cut goes through a plane of Rh₂, and leaves it partly filled, with Rh), which ranks 0.27 J/m² behind: electron barrier 0.16 eV, hole barrier 2.36 eV, dipole −1.52 eV and work of separation 1.99 J/m², with a bare work function of 3.26 eV for LaRh₂ and Rh–O nearest across (its joined cell's furthest atom, of O, moved 0.39 Å; less sure, for charge in r²SCAN's own bands)"], "bonding": "shortest distance across 2.31 Å (La–O, the film's atom first); contacts within 1.17 times their covalent radii and 0.7 Å of both atoms' shortest: La–O 10.3 per nm² at 2.31–3.00 Å, Rh–Zn 13.7 per nm² at 2.53–2.78 Å, La–Zn 3.4 per nm² at 2.87 Å", "structure": {"cell_A": [[5.202, 0.0, 0.0], [0.0, 5.598, 0.0], [0.0, 0.0, 48.0]], "symbols": "Zn Zn O O Zn Zn O O Zn Zn O O Zn Zn O O Zn Zn O O Zn Zn O O Zn Zn O O Zn Zn O O Zn Zn O O Zn Zn O O Zn Zn O O Zn Zn O O Zn Zn O O Zn Zn O O Rh Rh La Rh Rh La Rh Rh La Rh Rh La Rh Rh La Rh Rh La Rh Rh La", "substrate_atoms": 56, "positions_from_the_learned_potential_A": [[5.06, 0.71, 6.98], [2.47, 4.9, 6.98], [3.24, 0.98, 6.73], [0.64, 4.63, 6.74], [5.2, 3.69, 8.3], [2.6, 1.91, 8.31], [3.23, 3.76, 8.36], [0.63, 1.84, 8.36], [5.19, 0.92, 9.99], [2.59, 4.68, 9.99], [3.22, 0.95, 9.95], [0.62, 4.65, 9.95], [0.0, 3.73, 11.58], [2.6, 1.87, 11.58], [3.23, 3.73, 11.58], [0.63, 1.87, 11.58], [0.0, 0.93, 13.19], [2.6, 4.66, 13.19], [3.23, 0.93, 13.19], [0.63, 4.66, 13.19], [0.0, 3.73, 14.81], [2.6, 1.87, 14.81], [3.23, 3.73, 14.81], [0.63, 1.87, 14.81], [0.0, 0.93, 16.42], [2.6, 4.66, 16.42], [3.23, 0.93, 16.42], [0.63, 4.66, 16.42], [0.0, 3.73, 18.04], [2.6, 1.87, 18.04], [3.23, 3.73, 18.04], [0.63, 1.87, 18.04], [0.0, 0.93, 19.66], [2.6, 4.66, 19.66], [3.23, 0.93, 19.66], [0.63, 4.66, 19.66], [0.0, 3.73, 21.27], [2.6, 1.87, 21.27], [3.23, 3.73, 21.27], [0.63, 1.87, 21.27], [5.19, 0.94, 22.88], [2.57, 4.71, 22.78], [3.22, 0.96, 22.92], [0.6, 4.67, 22.93], [5.2, 3.72, 24.54], [2.56, 1.94, 24.48], [3.23, 3.77, 24.38], [0.59, 1.84, 24.56], [5.14, 0.87, 26.15], [2.52, 4.89, 25.75], [3.17, 1.11, 26.2], [0.63, 4.59, 26.24], [5.06, 3.55, 27.91], [2.54, 2.36, 27.66], [3.28, 4.08, 27.35], [0.75, 1.55, 27.8], [0.97, 5.43, 41.27], [3.6, 5.43, 41.26], [4.88, 2.64, 40.81], [2.28, 1.32, 39.57], [2.28, 3.95, 39.57], [4.88, 5.44, 38.67], [3.6, 2.63, 37.67], [0.96, 2.63, 37.66], [2.28, 5.43, 36.69], [4.88, 4.04, 35.74], [4.87, 1.24, 35.73], [2.28, 2.64, 34.82], [0.97, 5.43, 33.82], [3.56, 5.43, 33.83], [4.89, 2.66, 32.88], [2.24, 1.22, 31.87], [2.23, 4.05, 31.85], [4.8, 5.47, 31.09], [3.64, 2.58, 30.11], [1.0, 2.74, 30.01], [2.12, 5.38, 28.84]], "relaxed_positions_A": [[5.06, 0.71, 6.98], [2.47, 4.9, 6.98], [3.24, 0.98, 6.73], [0.64, 4.63, 6.74], [5.2, 3.69, 8.3], [2.6, 1.91, 8.31], [3.23, 3.76, 8.36], [0.63, 1.84, 8.36], [5.19, 0.92, 9.99], [2.59, 4.68, 9.99], [3.22, 0.95, 9.95], [0.62, 4.65, 9.95], [0.0, 3.73, 11.58], [2.6, 1.87, 11.58], [3.23, 3.73, 11.58], [0.63, 1.87, 11.58], [0.0, 0.93, 13.19], [2.6, 4.66, 13.19], [3.23, 0.93, 13.19], [0.63, 4.66, 13.19], [0.0, 3.73, 14.81], [2.6, 1.87, 14.81], [3.23, 3.73, 14.81], [0.63, 1.87, 14.81], [0.0, 0.93, 16.42], [2.6, 4.66, 16.42], [3.23, 0.93, 16.42], [0.63, 4.66, 16.42], [0.0, 3.73, 18.04], [2.6, 1.87, 18.04], [3.23, 3.73, 18.04], [0.63, 1.87, 18.04], [0.0, 0.93, 19.66], [2.6, 4.66, 19.66], [3.23, 0.93, 19.66], [0.63, 4.66, 19.66], [0.0, 3.73, 21.27], [2.6, 1.87, 21.27], [3.23, 3.73, 21.27], [0.63, 1.87, 21.27], [5.19, 0.93, 22.91], [2.56, 4.72, 22.79], [3.21, 0.96, 22.93], [0.59, 4.65, 22.9], [5.16, 3.65, 24.49], [2.57, 1.89, 24.56], [3.2, 3.72, 24.34], [0.58, 1.77, 24.62], [5.14, 0.82, 26.26], [2.51, 4.84, 25.74], [3.17, 1.04, 26.27], [0.61, 4.52, 26.11], [5.13, 3.67, 27.84], [2.33, 2.35, 27.77], [3.31, 3.89, 27.23], [0.82, 1.05, 28.0], [1.12, 5.83, 41.26], [3.76, 5.83, 41.26], [5.04, 3.03, 40.81], [2.44, 1.71, 39.56], [2.43, 4.35, 39.56], [5.03, 5.83, 38.66], [3.76, 3.03, 37.66], [1.12, 3.03, 37.65], [2.43, 5.83, 36.68], [5.04, 4.44, 35.73], [5.03, 1.63, 35.72], [2.43, 3.03, 34.81], [1.11, 5.83, 33.78], [3.74, 5.85, 33.8], [5.03, 3.12, 32.88], [2.39, 1.63, 31.92], [2.48, 4.45, 31.91], [5.1, 6.04, 30.9], [3.8, 2.85, 30.08], [1.14, 3.17, 30.02], [2.49, 5.3, 28.86]], "largest_force_eV_per_A": 0.034}, "notes_on_the_results": {"warnings": ["The Fermi level has reached r²SCAN's own conduction band, whose carriers hold it back, so the barriers are less sure. The edges are read just behind the relaxed atoms.", "A negative barrier's size isn't reliable, since the edges were corrected after the charge had settled, and the k-mesh misses the band's extremum. It means that there is little or no barrier, and that the other is about the gap."]}, "run_times": ["structure search with the learned potential PET-MAD and D3 (77 atoms): 175 s on 16 vCPUs (AMD EPYC).", "r²SCAN+rVV10 potentials and edges of a bulk crystal in our DFT code (4 atoms): 4 s on 16 vCPUs (AMD EPYC).", "HSE06 band edges of a bulk crystal in our DFT code (4 atoms): 13 s on 16 vCPUs (Intel Xeon).", "r²SCAN+rVV10 relaxation of a slab in our DFT code, 7 runs (21 to 77 atoms): 73 to 766 s each on 16 vCPUs (Intel Xeon).", "r²SCAN+rVV10 single point of a slab in our DFT code, 7 runs (21 to 77 atoms): 34 to 196 s each on 16 vCPUs (Intel Xeon)."]}